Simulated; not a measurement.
{"material": "Fm-3m K₂Pt(110) on F-43m InAs(110)", "family": "junctions of semiconductors and insulators", "design": {"substrate": "InAs", "film": "K2Pt", "fit": 1}, "method": "One abrupt interface between two stoichiometric slabs in vacuum, at 0 K, with the film strained to the substrate. Indices are on the axes of each space group's standard setting. Each crystal was relaxed beforehand in r²SCAN+rVV10 in VASP. The learned potential PET-MAD ranked its faces and endings, and with D3 chose the arrangement, and but for magnetic metals and some other magnets set the film's thinning and inner displacements and each slab's far face, which DFT holds as they are. r²SCAN+rVV10 in our DFT code (PAW, 480 eV, dipole correction) relaxed up to 6 Å on each side of the interface, and the same atoms of each slab alone, for up to three pairs of endings. The values are those of the pair with the highest work of separation less the cost of its two cuts, which is the potential's less what the bare slabs gain in DFT. Band edges are those of the unstrained bulk crystals in HSE06, plus any spin–orbit shift from r²SCAN in VASP, lined up by the atoms' potentials in each slab's middle, and followed to the interface along any field there.", "check_against_measurements": {"summary": "The valence offsets were compared with published measurements on 103 pairs, whatever face was measured, and the conduction offsets on 40, many of them derived from measured gaps. They were 0.91 and 0.93 eV off (root mean square). Half of the valence offsets were within 0.38 eV, but 19 missed by over 1 eV, and the worst by 3.9 eV. Sorted afterwards, those with a face that is said to be made neutral by a partly filled plane, or with a warning of a field, did no better than predicting no change, and those with a gap of over 6 eV were about 1.2 eV off. The work and the dipole are unchecked. About a fifth of the library was added after this comparison: most of its magnets, ordered alloys and semimetals, every crystal of over 24 atoms, and those with Pr, Nd or a noble gas.", "properties": {"valence offset": {"bar": "missed, with a mean error in a change of 0.92 eV, against a bar of 0.35 and 1.76 for predicting no change", "least_change_taken_as_resolved": "0.95 eV"}, "conduction offset": {"bar": "missed, with a mean error in a change of 0.70 eV, against a bar of 0.35 and 1.42 for predicting no change", "least_change_taken_as_resolved": "0.95 eV"}}}, "known_limit": "Our DFT code often warns that a k-mesh, which is shifted off Γ, lacks the crystal's symmetry. For 107 bulk crystals with that warning, the HSE06 gaps were within 0.1 eV of VASP's. Its effect on the slabs is untested.", "warnings": ["Nothing tests how far the two crystals would react in time, or whether this interface could be grown. Other faces, endings or oxygen contents can give very different values."], "caution": "Some of these results are doubtful; see the notes after them.", "substrate": {"formula": "InAs", "space_group": "F-43m", "lattice_lengths_A": [6.088, 6.088, 6.088], "face": "(110)", "cells_in_the_ending": 1, "outer_planes_before_relaxing": "InAs, InAs at 2.2 Å", "on_the_relaxed_bare_face": "each element's outermost atom lies at a depth of 0.0 Å for As and 0.7 Å for In", "hse06_gap_eV": 0.29, "r2scan_rvv10_gap_without_spin_orbit_coupling_eV": 0.12, "spin_orbit_coupling_included": true, "bare_ionisation_energy_eV": 5.13, "bare_electron_affinity_eV": 4.84}, "film": {"formula": "K2Pt", "space_group": "Fm-3m", "lattice_lengths_A": [7.495, 7.495, 7.495], "face": "(110)", "cells_in_the_ending": 1, "outer_planes_before_relaxing": "K₂Pt, K₂Pt at 2.6 Å", "on_the_relaxed_bare_face": "each element's outermost atom lies at a depth of 0.0 Å for K and 0.2 Å for Pt", "note": "The lattice lengths are the unstrained crystal's, and the bare levels the strained film's.", "hse06_gap_eV": 1.82, "r2scan_rvv10_gap_without_spin_orbit_coupling_eV": 1.55, "spin_orbit_coupling_included": true, "bare_ionisation_energy_eV": 3.62, "bare_electron_affinity_eV": 1.79}, "fit": "2 cells of K₂Pt(110) on 3 of InAs(110), with [001] along [1-1-2], in 78.6 Å² and 120 atoms; the film is strained by −0.5% and −0.5% in the plane and +0.6% along its normal", "values": {"valence_offset_eV": -0.69, "conduction_offset_eV": 0.84, "work_of_separation_J_per_m2": 0.99, "shortest_distance_across_A": 2.42, "interface_dipole_eV": -2.2, "alignment": "straddling (type I), with the lower conduction edge in InAs and the higher valence edge in InAs"}, "standard_errors": {}, "definitions": {"valence_offset_eV": "The film's valence edge less the substrate's.", "conduction_offset_eV": "The film's conduction edge less the substrate's.", "work_of_separation_J_per_m2": "The energy to part the interface into two relaxed slabs, with the film still strained.", "shortest_distance_across_A": "The shortest distance between an atom of the substrate and one of the film.", "interface_dipole_eV": "How far joining raises the film's levels against the substrate's, from where a common vacuum level puts them."}, "search": ["the learned potential PET-MAD, with D3's dispersion, relaxed 32 placings, and has a work of separation of 0.97 J/m² for this one", "InAs ends, before relaxing and in one cell of its face, in InAs, InAs at 2.2 Å", "K₂Pt ends, before relaxing and in one cell of its face, in K₂Pt, K₂Pt at 2.6 Å"], "other_endings": [], "bonding": "shortest distance across 2.42 Å (Pt–As, the film's atom first); contacts within 1.17 times their covalent radii and 0.7 Å of both atoms' shortest: Pt–As 2.5 per nm² at 2.42–2.65 Å, Pt–In 2.5 per nm² at 2.64–2.65 Å, K–As 7.6 per nm² at 3.09–3.74 Å, K–In 2.5 per nm² at 3.51–3.71 Å", "structure": {"cell_A": [[4.305, 6.088, 0.0], [-8.609, 6.088, 0.0], [0.0, 0.0, 60.48]], "symbols": "In As In As In As In As In As In As In As In As In As In As In As In As In As In As In As In As In As In As In As In As In As In As In As In As In As In As In As In As In As In As In As In As In As K K Pt K K Pt K K Pt K K Pt K K Pt K K Pt K K Pt K K Pt K K Pt K K Pt K K Pt K K Pt K K Pt K K Pt K K Pt K K Pt K K Pt K K Pt", "substrate_atoms": 66, "positions_from_the_learned_potential_A": [[-4.3, 6.52, 8.53], [-2.15, 7.81, 7.8], [-2.14, 9.12, 10.11], [-4.3, 10.64, 10.23], [-4.3, 6.11, 12.38], [-2.15, 7.64, 12.33], [-2.15, 9.13, 14.5], [-4.3, 10.65, 14.5], [-4.3, 6.09, 16.65], [-2.15, 7.61, 16.65], [-2.15, 9.13, 18.81], [-4.3, 4.57, 18.81], [-4.3, 6.09, 20.96], [-2.15, 7.61, 20.96], [-2.15, 9.13, 23.11], [-4.3, 10.65, 23.11], [-4.34, 6.15, 25.18], [-2.14, 7.59, 25.24], [-2.26, 9.21, 27.29], [-4.33, 10.78, 27.41], [-4.37, 6.58, 28.81], [-2.28, 7.86, 29.62], [0.0, 0.43, 8.53], [-6.45, 7.81, 7.8], [-6.45, 9.12, 10.11], [0.01, 4.55, 10.23], [0.0, 0.02, 12.38], [-6.45, 7.64, 12.33], [-6.46, 9.13, 14.5], [0.0, 4.57, 14.5], [-4.3, 12.18, 16.65], [-6.46, 7.61, 16.65], [2.15, 3.04, 18.81], [-4.3, 10.65, 18.81], [0.0, 0.0, 20.96], [-6.46, 7.61, 20.96], [2.15, 3.04, 23.11], [0.0, 4.57, 23.11], [0.02, 0.04, 25.23], [-6.46, 7.69, 25.38], [-6.41, 9.14, 27.67], [0.0, 4.51, 27.42], [-4.47, 11.88, 29.86], [-6.51, 7.54, 29.97], [0.0, 6.52, 8.53], [-2.15, 1.72, 7.8], [-2.14, 3.03, 10.11], [-4.3, 4.55, 10.23], [0.0, 6.11, 12.38], [-2.15, 1.55, 12.33], [-2.15, 3.04, 14.5], [-4.3, 4.57, 14.5], [-0.0, 6.09, 16.65], [2.15, 7.61, 16.65], [-2.15, 3.04, 18.81], [-0.0, 4.57, 18.81], [0.0, 6.09, 20.96], [2.15, 7.61, 20.96], [-2.15, 3.04, 23.11], [-4.3, 4.57, 23.11], [0.02, 6.06, 25.25], [2.14, 7.61, 25.25], [-2.12, 2.96, 27.43], [-4.3, 4.5, 27.29], [-0.1, 6.44, 29.15], [-2.2, 1.61, 29.66], [2.28, 6.54, 52.68], [0.23, 3.65, 52.68], [-5.21, 9.66, 52.53], [-6.28, 8.14, 49.98], [-4.13, 11.19, 49.99], [-0.9, 2.06, 50.09], [2.33, 6.62, 47.36], [0.17, 3.58, 47.36], [-5.21, 9.67, 47.36], [-6.28, 8.14, 44.7], [-4.13, 11.19, 44.7], [-0.9, 2.06, 44.7], [2.33, 6.62, 42.03], [0.17, 3.58, 42.03], [-5.21, 9.67, 42.03], [-6.28, 8.14, 39.36], [-4.13, 11.19, 39.36], [-0.9, 2.06, 39.36], [2.33, 6.62, 36.7], [0.17, 3.58, 36.7], [-5.21, 9.67, 36.7], [-6.51, 8.21, 33.97], [-3.91, 11.15, 33.72], [-0.96, 1.99, 34.13], [1.8, 6.04, 32.36], [-0.21, 3.42, 31.17], [-5.52, 9.64, 30.77], [-2.02, 9.59, 52.68], [-4.08, 6.69, 52.68], [-0.9, 6.62, 52.53], [-1.98, 5.1, 49.98], [0.17, 8.14, 49.99], [-5.21, 5.1, 50.09], [-1.98, 9.67, 47.36], [-4.13, 6.62, 47.36], [-0.9, 6.62, 47.36], [-1.98, 5.1, 44.7], [0.17, 8.14, 44.7], [-5.21, 5.1, 44.7], [-1.98, 9.67, 42.03], [-4.13, 6.62, 42.03], [-0.9, 6.62, 42.03], [-1.98, 5.1, 39.36], [0.17, 8.14, 39.36], [-5.21, 5.1, 39.36], [-1.98, 9.67, 36.7], [-4.13, 6.62, 36.7], [-0.9, 6.62, 36.7], [-1.98, 4.93, 34.24], [0.04, 8.22, 34.16], [-5.15, 5.15, 34.06], [-4.52, 3.82, 30.92], [-3.86, 7.55, 32.33], [-1.15, 6.49, 31.59]], "relaxed_positions_A": [[-4.3, 6.52, 8.53], [-2.15, 7.81, 7.8], [-2.14, 9.12, 10.11], [-4.3, 10.64, 10.23], [-4.3, 6.11, 12.38], [-2.15, 7.64, 12.33], [-2.15, 9.13, 14.5], [-4.3, 10.65, 14.5], [-4.3, 6.09, 16.65], [-2.15, 7.61, 16.65], [-2.15, 9.13, 18.81], [-4.3, 4.57, 18.81], [-4.3, 6.09, 20.96], [-2.15, 7.61, 20.96], [-2.15, 9.13, 23.11], [-4.3, 10.65, 23.11], [-4.34, 6.14, 25.2], [-2.14, 7.6, 25.24], [-2.27, 9.18, 27.35], [-4.33, 10.78, 27.37], [-4.36, 6.6, 28.82], [-2.27, 7.85, 29.67], [0.0, 0.43, 8.53], [-6.45, 7.81, 7.8], [-6.45, 9.12, 10.11], [0.01, 4.55, 10.23], [0.0, 0.02, 12.38], [-6.45, 7.64, 12.33], [-6.46, 9.13, 14.5], [0.0, 4.57, 14.5], [-4.3, 12.18, 16.65], [-6.46, 7.61, 16.65], [2.15, 3.04, 18.81], [-4.3, 10.65, 18.81], [0.0, 0.0, 20.96], [-6.46, 7.61, 20.96], [2.15, 3.04, 23.11], [0.0, 4.57, 23.11], [0.03, 0.06, 25.22], [-6.46, 7.71, 25.38], [-6.39, 9.17, 27.71], [0.0, 4.51, 27.42], [-4.51, 11.88, 29.81], [-6.51, 7.51, 29.99], [0.0, 6.52, 8.53], [-2.15, 1.72, 7.8], [-2.14, 3.03, 10.11], [-4.3, 4.55, 10.23], [0.0, 6.11, 12.38], [-2.15, 1.55, 12.33], [-2.15, 3.04, 14.5], [-4.3, 4.57, 14.5], [0.0, 6.09, 16.65], [2.15, 7.61, 16.65], [-2.15, 3.04, 18.81], [0.0, 4.57, 18.81], [0.0, 6.09, 20.96], [2.15, 7.61, 20.96], [-2.15, 3.04, 23.11], [-4.3, 4.57, 23.11], [0.01, 6.06, 25.26], [2.14, 7.61, 25.24], [-2.13, 2.97, 27.43], [-4.31, 4.5, 27.3], [-0.09, 6.42, 29.2], [-2.2, 1.63, 29.65], [2.27, 6.55, 52.73], [0.22, 3.65, 52.73], [-5.21, 9.66, 52.58], [-6.29, 8.15, 50.03], [-4.14, 11.19, 50.04], [-0.91, 2.06, 50.14], [2.32, 6.63, 47.41], [0.17, 3.58, 47.41], [-5.21, 9.67, 47.41], [-6.29, 8.15, 44.75], [-4.14, 11.19, 44.75], [-0.91, 2.06, 44.75], [2.32, 6.63, 42.08], [0.17, 3.58, 42.08], [-5.21, 9.67, 42.08], [-6.29, 8.15, 39.41], [-4.14, 11.19, 39.41], [-0.91, 2.06, 39.41], [2.32, 6.63, 36.75], [0.17, 3.58, 36.75], [-5.21, 9.67, 36.75], [-6.53, 8.19, 34.06], [-3.89, 11.15, 33.72], [-0.95, 1.96, 34.17], [1.82, 6.03, 32.37], [-0.21, 3.38, 31.24], [-5.54, 9.62, 30.69], [-2.03, 9.59, 52.73], [-4.08, 6.7, 52.73], [-0.91, 6.62, 52.58], [-1.98, 5.1, 50.03], [0.17, 8.15, 50.04], [-5.21, 5.1, 50.14], [-1.98, 9.67, 47.41], [-4.14, 6.62, 47.41], [-0.91, 6.63, 47.41], [-1.98, 5.1, 44.75], [0.17, 8.15, 44.75], [-5.21, 5.1, 44.75], [-1.98, 9.67, 42.08], [-4.14, 6.62, 42.08], [-0.91, 6.63, 42.08], [-1.98, 5.1, 39.41], [0.17, 8.15, 39.41], [-5.21, 5.1, 39.41], [-1.98, 9.67, 36.75], [-4.14, 6.62, 36.75], [-0.91, 6.63, 36.75], [-1.99, 4.89, 34.32], [0.03, 8.2, 34.2], [-5.14, 5.15, 34.08], [-4.48, 3.83, 30.98], [-3.86, 7.55, 32.37], [-1.17, 6.43, 31.61]], "largest_force_eV_per_A": 0.02}, "notes_on_the_results": {"warnings": ["r²SCAN all but closes InAs's gap, so its edges are less sure.", "The joined cell has rearranged, moving an atom of K in K₂Pt by 1.9 Å, and another search could end elsewhere."]}, "run_times": ["structure search with the learned potential PET-MAD and D3 (120 atoms): 231 s on 16 vCPUs (AMD EPYC).", "r²SCAN+rVV10 potentials and edges of a bulk crystal in our DFT code, 2 runs (2 to 3 atoms): 4 to 7 s each on 16 vCPUs (AMD EPYC).", "HSE06 band edges of a bulk crystal in our DFT code, 2 runs (2 to 3 atoms): 6 to 7 s each on 16 vCPUs (AMD EPYC).", "r²SCAN+rVV10 relaxation of a slab in our DFT code, 3 runs (54 to 120 atoms): 121 to 725 s each on 16 vCPUs (Intel Xeon).", "r²SCAN+rVV10 single point of a slab in our DFT code, 3 runs (54 to 120 atoms): 83 to 192 s each on 16 vCPUs (AMD EPYC, Intel Xeon)."]}